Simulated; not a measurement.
{"formula": "V8Mo3", "space_group": "C2/m", "property": "orbital make-up of the electronic states", "method": {"name": "r²SCAN, with Löwdin's projections of the states", "program": "our DFT code", "known_error": "In our tests on 61 crystals, our DFT code and VASP agreed within 0.05 eV on a centre and 1 point on a share nine times in ten, but another choice of orbitals often changes a share by 10 to 60% of itself, and typically moves a centre by 0.1 eV, or by 0.3 for an early metal's d and 0.7 for a metal's p."}, "notes": ["Our DFT code projects the states on free atoms' orbitals, made orthogonal by Löwdin's method, and our own script averages over energy, so counts and shares are approximate.", "A shell's centre is the mean energy of the middle 80% of its filled states, over all its element's atoms, and its marks are the means around their 10% and 90% points. Its count includes its share of the bonds, so a formally empty shell has one too.", "Energies are from the Fermi level, and states are counted down to −17 eV. A shell may have gaps between its marks, so its centre is a mean and needn't be a level. Weight in a distant band can pull a mark far out, and the centre too.", "Densities of states are of both spins, and are converged to about 5%, except beside narrow peaks and in dips. Those at the Fermi level are averaged over about 0.1 eV, so beside a steep edge they take in its tail.", "The rest of the states lies in shells that aren't named, such as most elements' outer s, or in no orbital, as between the atoms. Most metals' empty p shells aren't projected on, so their neighbours' counts and shares take in part of that weight."], "caution": "The crystal's structure or ground state is in some doubt; see the notes after the results.", "structure": {"cell": {"a": 12.384, "b": 4.325, "c": 6.53, "beta": 119.44}, "sites": [["V", "4i", 0.0899, 0, 0.4538], ["V", "4i", 0.1814, 0, 0.9148], ["V", "4i", 0.3643, 0, 0.8181], ["V", "4i", 0.4508, 0, 0.2735], ["Mo", "2a", 0, 0, 0], ["Mo", "4i", 0.2764, 0, 0.3638]], "relaxed_in": "r²SCAN", "starting_structure": "a guess, made by putting other elements into another crystal's structure, and relaxing or resizing it with learned potentials"}, "values": {"filled_shells": {"V 3d": {"electrons_per_atom": 3.9, "centre_eV": -1.46, "lower_mark_eV": -3.2, "upper_mark_eV": -0.3}, "Mo 4d": {"electrons_per_atom": 5.5, "centre_eV": -2.18, "lower_mark_eV": -3.7, "upper_mark_eV": -0.6}}, "states_at_the_fermi_level_per_eV_per_atom": 1.16, "mean_states_per_eV_per_atom_in_ranges_from_the_fermi_level": {"−1.5 to 0 eV": 1.52, "−0.3 to 0 eV": 1.32, "0 to 0.3 eV": 1.0, "0 to 1.5 eV": 0.68}, "shares_at_the_fermi_level_percent": {"V 3d": 76, "Mo 4d": 11, "the rest": 13}, "states_at_the_fermi_level_per_eV_per_atom_of_its_element": {"V 3d": 1.21, "Mo 4d": 0.48}}, "ground_state": {"method": "r²SCAN", "program": "our DFT code", "energy_above_hull_meV_per_atom": 6, "magnetic_order": "none"}, "notes_on_the_results": {"notes": ["Within 1.5 eV of the Fermi level the density of states, per eV and atom and averaged over about 0.1 eV, is highest (1.85) at −0.55 eV. Within 1.5 eV of the Fermi level it is lowest (0.47) at +0.65 eV.", "The remaining notes are on the crystal's structure and ground state.", "Learned potentials relaxed some other structures of this formula and put them higher, and DFT didn't calculate them, so one may still be lower."]}, "run_times": {"this_property": ["Our DFT code, r²SCAN single point with density of states (11 atoms, 486 k-points, 3,072-point k-mesh for the density of states): 65 s on 16 vCPUs (AMD EPYC)."]}}